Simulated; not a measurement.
{"subject": "a clean grain boundary", "material": "ZrN (rock salt)", "boundary": "Σ5 (001) twist boundary", "method": "Plane-wave PAW DFT in our DFT code, at 0 K, without vibrations or spin–orbit coupling. The cell is a periodic bicrystal of 126 atoms, with two equivalent boundaries about 15 Å apart. r²SCAN relaxed its atoms (to 0.01 eV/Å, from a shaken start in place of the program's test for saddles) and its third vector, with the other two held at r²SCAN's bulk lattice. The boundary's energy is the bicrystal's excess over the perfect crystal, on the same k-points in the plane. The work of separation is the energy to part one boundary into two faces in the same repeat, so it has no plastic work and no larger reconstruction. The faces are as the cut leaves them, and may keep part of the boundary. r²SCAN relaxed the faces on a coarser mesh, and their energy is on the bicrystal's. The values in PBEsol and RPBE are single points on r²SCAN's structures, scaled evenly to each method's own bulk volume. The bicrystal's mesh has 72 k-points, a Gaussian smearing of 0.15 eV is extrapolated to none, and the smooth cutoff's middle is 510 eV in r²SCAN, 480 eV in PBEsol and 480 eV in RPBE. The search for lower electronic states was on for these energies.", "search": "Potentials only proposed the structures. 1,765 trials, many with annealing, varied the grains' slide and the boundary's number of atoms, in repeats of up to 2 coincidence cells, at the crystal's own composition. Most ran on the learned potential NEP89, and the learned potential PET-MAD ranked the best. The first two searches, which were independent, ended on the same energy. r²SCAN relaxed 5 candidates, and this is the lowest that ended soundly, or the simplest within 0.003 J/m² plus 0.7% of it. The cut is the weakest that the potential found among 82 flat and wavy ones.", "lab_check": "Our energies of conducting compounds' boundaries have no lab check, as we found no usable measurement.", "our_tests": "These are of samples from all our crystals. Of 62 boundaries searched again, about three times as long and from other seeds, 4 fell by 3 to 5% in energy and no other by over 1%. In 30, grains 1.7 times as thick changed the energy by 1.3% on average (at most 6.5%), and the excess volume by 0.03 Å (10% of its mean). Relaxing 13 again, with no symmetry and the program's own tolerances and test for saddles, left 12 within 0.5%, while one grain of the other transformed. On six, VASP's r²SCAN was within 3% of our DFT code's in the work of separation, and in the energy within 4%, or 0.003 J/m² for a twin of 0.02.", "doubts": ["Its work of separation is an upper bound, as a larger repeat or a further search may find a weaker cut."], "geometry": {"disorientation_deg": 36.9, "lower_grain's_directions": {"x": "[310]", "y": "[-130]"}, "r²SCAN_lattice_constants_A": [4.586, 4.586, 4.586], "in_series": ["twist on (001), at 36.9° (the twist angle)"]}, "boundary_energy_J_m2": {"r²SCAN": 2.12, "PBEsol": 2.295, "RPBE": 1.879}, "r²SCAN_plain_faces": {"about": "r²SCAN relaxed the perfect crystal's slab, 14 Å thick or more and in its smallest repeat, at the flat cut on this plane that the potential found weakest. Where the grains' planes differ, it's the mean of their two slabs. The work to those faces is the work of that cleaving less the boundary's energy.", "work_of_cleaving_the_perfect_crystal_J_m2": 3.18, "work_of_separation_to_those_faces_J_m2": 1.06}, "r²SCAN_form": {"about": "A bond joins unlike atoms within 2.87 Å, so any between like atoms go uncounted. An atom is disturbed if its nearest shells, of twelve or more atoms, lie, as a root mean square, over a tenth of the shortest bond from their places in either grain. A hole's radius is the distance from its middle to the nearest nucleus. Counts are for one boundary.", "excess_volume_A3_per_A2": 0.57, "repeat_in_coincidence_cells": 1, "repeat's_area_A2": 52.6, "the_boundary's_plane_is": "no mirror or glide plane", "disturbed_atoms_per_nm2": 53.3, "net_bonds_missing_per_nm2": 11.4, "bonds_cut_in_separation_per_nm2": 15.2, "shortest_distances_A": {"bicrystal": {"N–N": 2.89, "N–Zr": 2.09, "Zr–Zr": 3.0}, "bulk": {"N–N": 3.24, "N–Zr": 2.29, "Zr–Zr": 3.24}}, "roomiest_hole's_radius_A": {"bicrystal": 2.46, "bulk": 1.99}}, "r²SCAN_sites": {"about": "The 10 most disturbed of the boundary's unlike sites, and then the bulk's.", "columns": ["element", "height_over_the_boundary_A", "in_each_repeat", "bonds", "shortest_bond_A", "mean_bond_A", "voronoi_volume_A3", "bader_charge_e"], "rows": [["Zr", 0.31, 4, 5, 2.09, 2.25, 14.0, 1.84], ["N", 0.27, 4, 5, 2.09, 2.25, 13.9, -1.86], ["N", -2.25, 1, 5, 2.15, 2.31, 15.4, -1.86], ["Zr", -2.2, 1, 5, 2.16, 2.3, 15.1, 1.89], ["N", -2.07, 4, 6, 2.22, 2.32, 12.2, -1.94], ["Zr", -2.1, 4, 6, 2.23, 2.32, 12.4, 1.96], ["N", 2.7, 1, 5, 2.23, 2.27, 14.8, -1.88], ["Zr", 2.64, 1, 5, 2.21, 2.27, 15.0, 1.64], ["Zr", 2.56, 4, 6, 2.28, 2.3, 12.2, 1.97], ["N", 2.59, 4, 6, 2.27, 2.3, 12.1, -1.97], ["Zr", "bulk", null, 6, 2.29, 2.29, 12.1, 1.98], ["N", "bulk", null, 6, 2.29, 2.29, 12.1, -1.98]]}, "r²SCAN_other_forms": [{"repeat_in_coincidence_cells": 2, "boundary_energy_J_m2": 2.239, "excess_volume_A3_per_A2": 0.57}, {"repeat_in_coincidence_cells": 2, "boundary_energy_J_m2": 2.309, "excess_volume_A3_per_A2": 0.75}], "r²SCAN_structure": {"about": "The relaxed bicrystal, in Cartesian Å. One boundary lies at z = 15.01, and the other at about 2.", "cell": [[7.251, 0.0, 0.0], [0.0, 7.251, 0.0], [-2.169, 3.624, 30.024]], "atoms": ["Zr 0.45 6.77 1.33", "Zr 6.28 3.34 1.33", "Zr 2.45 1.92 1.33", "Zr 3.88 5.35 1.33", "N 0.25 1.64 1.37", "N 2.65 7.05 1.37", "N 6.00 5.55 1.37", "N 4.15 3.15 1.37", "N 5.83 2.92 3.71", "N 0.02 7.22 3.71", "N 4.32 5.78 3.71", "N 2.87 1.48 3.72", "Zr 2.23 6.56 3.73", "Zr 3.65 3.57 3.74", "Zr 6.50 5.13 3.75", "Zr 0.66 2.14 3.75", "Zr 5.07 0.72 3.84", "N 1.45 4.35 3.88", "N 5.07 0.72 5.99", "Zr 5.82 2.91 6.02", "Zr 4.32 5.79 6.02", "Zr 0.01 7.22 6.02", "Zr 2.89 1.47 6.02", "N 3.62 3.63 6.03", "N 0.73 2.18 6.03", "N 6.53 5.07 6.03", "Zr 1.45 4.35 6.03", "N 2.17 6.53 6.04", "Zr 5.07 7.97 8.27", "N 5.80 2.90 8.31", "Zr 6.53 5.09 8.32", "N 2.90 1.45 8.32", "N 0.00 7.25 8.32", "Zr 3.63 3.63 8.32", "N 4.35 5.80 8.32", "Zr 0.72 2.16 8.32", "N 1.45 4.35 8.34", "Zr 2.18 6.53 8.37", "N 5.08 7.98 10.61", "Zr 5.80 2.90 10.61", "N 0.73 2.18 10.62", "N 3.63 3.62 10.62", "N -0.73 5.07 10.62", "Zr -0.01 7.28 10.63", "Zr 4.36 5.78 10.63", "Zr 2.93 1.46 10.63", "Zr 1.43 4.34 10.63", "N 2.18 6.53 10.65", "N 5.80 2.90 12.76", "Zr 2.18 6.53 12.81", "Zr 0.75 2.12 12.90", "Zr -0.66 5.11 12.90", "Zr 3.60 3.68 12.90", "Zr 5.02 7.94 12.91", "N 4.38 5.77 12.93", "N -0.02 7.28 12.93", "N 2.93 8.73 12.93", "N 1.42 4.33 12.94", "N 3.10 4.10 15.27", "N 1.25 8.95 15.27", "N 4.60 7.45 15.28", "N -0.25 5.61 15.28", "Zr 3.38 1.90 15.31", "Zr 4.80 5.33 15.31", "Zr 0.97 3.91 15.32", "Zr -0.45 7.73 15.32", "Zr 4.33 7.25 17.57", "Zr 1.45 8.69 17.57", "Zr 2.91 4.37 17.57", "Zr 0.02 5.80 17.57", "N 5.09 5.07 17.60", "N 3.63 2.18 17.60", "N 0.72 3.62 17.60", "N -0.73 7.98 17.60", "Zr 5.80 2.90 17.65", "N 2.18 6.53 17.71", "N 5.80 2.90 19.87", "Zr -0.70 7.97 19.87", "Zr 0.74 3.64 19.87", "Zr 5.06 5.09 19.87", "Zr 3.62 9.41 19.87", "N 2.91 4.35 19.89", "N 1.45 8.70 19.89", "N 4.36 7.26 19.89", "N 0.00 5.80 19.89", "Zr 2.18 6.53 19.93", "N 0.73 3.63 22.17", "N 5.08 5.08 22.17", "N 3.63 9.42 22.17", "Zr -1.44 2.90 22.17", "N -0.72 7.97 22.18", "N 2.18 6.53 22.19", "Zr -0.01 5.80 22.21", "Zr 1.45 8.70 22.21", "Zr 4.36 7.26 22.21", "Zr 2.90 4.35 22.22", "Zr 2.18 6.53 24.46", "Zr 0.72 3.62 24.46", "Zr 3.63 9.43 24.46", "Zr 5.09 5.07 24.46", "N 2.90 4.35 24.48", "N -1.45 10.15 24.49", "Zr -0.73 7.98 24.50", "N 1.45 8.70 24.50", "N 4.35 7.25 24.50", "N 0.00 5.80 24.50", "Zr 2.90 4.35 26.74", "N 3.64 9.43 26.78", "N 5.08 5.08 26.78", "N 0.73 3.62 26.78", "N 2.17 6.53 26.78", "Zr 0.02 5.79 26.80", "Zr 1.46 8.72 26.80", "Zr 4.34 7.23 26.80", "Zr -1.47 10.16 26.80", "N -0.72 7.98 26.80", "N 2.90 4.35 28.96", "Zr -0.72 7.97 29.02", "N -1.44 10.14 29.07", "N 0.00 5.80 29.07", "N 1.45 8.69 29.07", "N 4.36 7.26 29.07", "Zr 5.06 5.08 29.10", "Zr 3.63 9.44 29.10", "Zr 0.75 3.62 29.10", "Zr 2.18 6.51 29.10"]}, "run_times": ["search for the boundary's low forms, on the learned potential NEP89 (in LAMMPS) and the learned potential PET-MAD, 2 runs: 1,213 to 1,329 s each on 16 vCPUs (AMD EPYC).", "r²SCAN relaxation of the bulk, in our DFT code (2 atoms): 17 s on 16 vCPUs (AMD EPYC).", "r²SCAN relaxation of one form of the boundary, with single points of it and of the perfect crystal, in our DFT code (126 atoms): 501 s on 16 vCPUs (AMD EPYC).", "r²SCAN relaxation of one form of the boundary, with single points of it and of the perfect crystal, in our DFT code, 4 runs (130 to 232 atoms): 289 to 525 s each on 32 vCPUs (AMD EPYC).", "r²SCAN single points of the bicrystal and the perfect crystal, in our DFT code (126 atoms): 566 s on 32 vCPUs (AMD EPYC).", "search for the weakest cut, on the learned potential PET-MAD (126 atoms): 106 s on 16 vCPUs (AMD EPYC).", "r²SCAN relaxation and single point of the cleaved cell, in our DFT code (126 atoms): 1,202 s on 32 vCPUs (AMD EPYC).", "PBEsol relaxation of the bulk, in our DFT code (2 atoms): 16 s on 16 vCPUs (AMD EPYC).", "PBEsol single points of the bicrystal and the perfect crystal, in our DFT code (126 atoms): 1,620 s on 16 vCPUs (Intel Xeon).", "PBEsol single point of the cleaved cell, in our DFT code (126 atoms): 546 s on 32 vCPUs (AMD EPYC).", "RPBE relaxation of the bulk, in our DFT code (2 atoms): 15 s on 16 vCPUs (AMD EPYC).", "RPBE single points of the bicrystal and the perfect crystal, in our DFT code (126 atoms): 798 s on 16 vCPUs (Intel Xeon).", "RPBE single point of the cleaved cell, in our DFT code (126 atoms): 424 s on 32 vCPUs (AMD EPYC).", "r²SCAN single points of the bicrystal and the perfect crystal, in our DFT code, in which at least one calculation stopped for want of memory, 2 runs: 1,675 to 4,081 s each on 32 vCPUs (AMD EPYC).", "r²SCAN single points of the bicrystal and the perfect crystal, in our DFT code, 2 runs (228 to 232 atoms): 116 to 224 s each on one H100.", "search for the perfect crystal's weakest flat cut, on the learned potential PET-MAD (14 atoms): 18 s on 8 vCPUs (Intel Xeon).", "r²SCAN relaxation and single point of the cleaved cell, in our DFT code (14 atoms): 89 s on 8 vCPUs (AMD EPYC)."]}